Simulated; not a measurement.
{"formula": "MgZrAu4", "space_group": "Cmmm", "property": "orbital make-up of the electronic states", "method": {"name": "r²SCAN, with Löwdin's projections of the states", "program": "our DFT code", "known_error": "In our tests on 61 crystals, our DFT code and VASP agreed within 0.05 eV on a centre and 1 point on a share nine times in ten, but another choice of orbitals often changes a share by 10 to 60% of itself, and typically moves a centre by 0.1 eV, or by 0.3 for an early metal's d and 0.7 for a metal's p."}, "notes": ["Our DFT code projects the states on free atoms' orbitals, made orthogonal by Löwdin's method, and our own script averages over energy, so counts and shares are approximate.", "A shell's centre is the mean energy of the middle 80% of its filled states, over all its element's atoms, and its marks are the means around their 10% and 90% points. Its count includes its share of the bonds, so a formally empty shell has one too.", "Energies are from the Fermi level, and states are counted down to −12 eV, or −17 for Zr 4d. A shell may have gaps between its marks, so its centre is a mean and needn't be a level. Weight in a distant band can pull a mark far out, and the centre too.", "Densities of states are of both spins, and are converged to about 5%, except beside narrow peaks and in dips. Those at the Fermi level are averaged over about 0.1 eV, so beside a steep edge they take in its tail.", "These states are calculated without spin–orbit coupling, which would split Au 5d."], "caution": "Some of these results are doubtful; see the notes after them.", "structure": {"cell": {"a": 4.976, "b": 8.74, "c": 5.001}, "sites": [["Mg", "2a", 0, 0, 0], ["Zr", "2c", 0.5, 0, 0.5], ["Au", "4i", 0, 0.3364, 0], ["Au", "4j", 0, 0.1639, 0.5]], "relaxed_in": "r²SCAN", "starting_structure": "a guess, made by putting other elements into another crystal's structure, and relaxing or resizing it with learned potentials"}, "values": {"filled_shells": {"Zr 4d": {"electrons_per_atom": 3.3, "centre_eV": -2.73, "lower_mark_eV": -6.4, "upper_mark_eV": -0.3}, "Au 5d": {"electrons_per_atom": 9.7, "centre_eV": -4.83, "lower_mark_eV": -6.3, "upper_mark_eV": -3.3}}, "states_at_the_fermi_level_per_eV_per_atom": 0.33, "mean_states_per_eV_per_atom_in_ranges_from_the_fermi_level": {"−1.5 to 0 eV": 0.38, "−0.3 to 0 eV": 0.4, "0 to 0.3 eV": 0.26, "0 to 1.5 eV": 0.23}, "shares_at_the_fermi_level_percent": {"Zr 4d": 43, "Au 5d": 10, "the rest": 47}, "states_at_the_fermi_level_per_eV_per_atom_of_its_element": {"Zr 4d": 0.86, "Au 5d": 0.049}}, "ground_state": {"method": "r²SCAN", "program": "our DFT code", "energy_above_hull_meV_per_atom": 0, "magnetic_order": "none"}, "notes_on_the_results": {"notes": ["Within 1.5 eV of the Fermi level the density of states, per eV and atom and averaged over about 0.1 eV, is highest (0.47) at the upper end of that range. Within 1.5 eV of the Fermi level it is lowest (0.13) at +0.60 eV.", "The rest of the states lies in shells that aren't named, such as most elements' outer s, or in no orbital, as between the atoms. At the Fermi level it is so large that the named shells are a poor description. Most metals' empty p shells aren't projected on, so their neighbours' counts and shares take in part of that weight.", "The remaining notes are on the crystal's structure and ground state.", "Learned potentials relaxed some other structures of this formula and put them higher, and DFT didn't calculate them, so one may still be lower."]}, "run_times": {"this_property": ["Our DFT code, r²SCAN single point with density of states (6 atoms, 448 k-points, 2,925-point k-mesh for the density of states): 16 s on 16 vCPUs (AMD EPYC)."]}}